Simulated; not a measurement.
{"material": "Pmmn Cu₃Al(001) on P4/nmm WO₃(001)", "family": "metals on semiconductors and insulators", "design": {"substrate": "WO3", "film": "Cu3Al", "fit": 1}, "method": "One abrupt interface between two stoichiometric slabs in vacuum, at 0 K, with the film strained to the substrate. Indices are on the axes of each space group's standard setting. Each crystal was relaxed beforehand in r²SCAN+rVV10 in VASP. The learned potential PET-MAD ranked its faces and endings, and with D3 chose the arrangement, and but for magnetic metals and some other magnets set the film's thinning and inner displacements and each slab's far face, which DFT holds as they are. r²SCAN+rVV10 in our DFT code (PAW, 480 eV, dipole correction) relaxed up to 6 Å on each side of the interface, and the same atoms of each slab alone, for up to three pairs of endings. The values are those of the pair with the highest work of separation less the cost of its two cuts, which is the potential's less what the bare slabs gain in DFT. Band edges are those of the unstrained bulk crystals in HSE06, plus any spin–orbit shift from r²SCAN in VASP, lined up by the atoms' potentials in each slab's middle, and followed to the interface along any field there.", "check_against_measurements": {"summary": "The barriers were compared with published measurements on 249 pairs, whatever face was measured and with a pair's two barriers related by its measured gap, and were 0.45 eV off for electrons and 0.53 for holes (root mean square), with the largest misses on wide gaps. Their differences between two substrates under one metal beat predicting none, though for electrons only narrowly without the gaps of over 5 eV, but those between two metals on one substrate didn't: they were 0.44 eV off against 0.38, though 70% of those measured at 0.2 eV or more had the right sign. The works were compared with those of 62 pairs, mostly from liquid drops on ceramics or glass and then raised by 28% (the median by which the solid metals' calculated surface energies exceed their liquids' measured surface tensions), and were 0.76 J/m² too high on average, most of all on nitrides, SiC and diamond, and their differences were worse than predicting none (1.04 against 0.54 J/m²). The dipole is unchecked. Where two metals' barriers were calculated to differ by 0.65 eV or more, the measured difference was typically a third of that, so a ranking of metals is the calculation's, and may not hold in real contacts. The 25 electron barriers that were calculated at 0.6 eV or less, with 1.5 eV or more for holes, were 0.5 eV too low on average. About a fifth of the library was added after this comparison: most of its magnets, ordered alloys and semimetals, every crystal of over 24 atoms, and those with Pr, Nd or a noble gas. Eleven electron barriers with those metals, seven of them Cr's, were then 0.77 eV off, or 0.43 without Cr on BN, which was 2.2 eV too low. Three more were stopped unfinished.", "properties": {"electron barrier": {"bar": "missed, with an error in a change of substrate of 0.63 eV, against a bar of 0.40 and 1.31 for predicting no change", "least_change_taken_as_resolved": "0.65 eV"}, "hole barrier": {"bar": "missed, with an error in a change of substrate of 0.80 eV, against a bar of 0.40 and 1.71 for predicting no change", "least_change_taken_as_resolved": "0.8 eV"}}, "failed": {"a barrier's change between two metals on one substrate": "an error of 0.44 eV, against a bar of 0.40 and 0.38 for predicting no change", "work of separation": "an error in a change of 1.04 J/m², against a bar of 0.45 and 0.54 for predicting no change"}}, "known_limit": "Against measurements of liquid metals on crystals with a gap, this method's works of separation did worse than predicting no change. They are those of ideal, clean faces, and can be many times the measured ones, above all on diamond, SiC and nitrides.", "warnings": ["Nothing tests how far the two crystals would react in time, or whether this interface could be grown. Other faces, endings or oxygen contents can give very different values."], "caution": "Some of these results are doubtful; see the notes after them.", "substrate": {"formula": "WO3", "space_group": "P4/nmm", "lattice_lengths_A": [5.302, 5.302, 3.92], "face": "(001)", "cells_in_the_ending": 1, "outer_planes_before_relaxing": "O, WO₄ at 2.0 Å, W at 2.3 Å (the cut goes through a plane of O₂, and leaves it partly filled, with O)", "on_the_relaxed_bare_face": "each element's outermost atom lies at a depth of 0.0 Å for O and 1.7 Å for W", "hse06_gap_eV": 1.66, "r2scan_rvv10_gap_without_spin_orbit_coupling_eV": 0.94, "spin_orbit_coupling_included": true, "bare_ionisation_energy_eV": 8.55, "bare_electron_affinity_eV": 6.88}, "film": {"formula": "Cu3Al", "space_group": "Pmmn", "lattice_lengths_A": [4.175, 5.096, 4.498], "face": "(001)", "cells_in_the_ending": 1, "outer_planes_before_relaxing": "CuAl, Cu₂ at 0.8 Å, Cu₂ at 2.2 Å", "on_the_relaxed_bare_face": "each element's outermost atom lies at a depth of 0.0 Å for Al and 0.1 Å for Cu", "note": "The lattice lengths are the unstrained crystal's, and the bare levels the strained film's.", "bare_work_function_eV": 4.56}, "fit": "4 cells of Cu₃Al(001) on 3 of WO₃(001), with [010] along [100], in 84.3 Å² and 240 atoms; the film is strained by +4.0% and −4.8% in the plane and +0.0% along its normal", "values": {"electron_barrier_eV": -0.84, "hole_barrier_eV": 2.51, "work_of_separation_J_per_m2": 1.21, "shortest_distance_across_A": 1.76, "interface_dipole_eV": -1.48}, "standard_errors": {"electron_barrier_eV": 0.84, "hole_barrier_eV": 0.84, "interface_dipole_eV": 0.84}, "definitions": {"electron_barrier_eV": "The substrate's conduction edge less the Fermi level.", "hole_barrier_eV": "The Fermi level less the substrate's valence edge.", "work_of_separation_J_per_m2": "The energy to part the interface into two relaxed slabs, with the film still strained.", "shortest_distance_across_A": "The shortest distance between an atom of the substrate and one of the film.", "interface_dipole_eV": "How far joining raises the film's levels against the substrate's, from where a common vacuum level puts them.", "standard_errors": "Rough allowances for tied endings, a field in a slab, charge in r²SCAN's bands or a semimetal's gap on the k-mesh. They aren't statistical, and leave out the method's own error."}, "search": ["the learned potential PET-MAD, with D3's dispersion, relaxed 32 placings of 2 pairs of endings, and has a work of separation of 1.43 J/m² for this one", "WO₃ ends, before relaxing and in one cell of its face, in O, WO₄ at 2.0 Å, W at 2.3 Å (the cut goes through a plane of O₂, and leaves it partly filled, with O)", "Cu₃Al ends, before relaxing and in one cell of its face, in CuAl, Cu₂ at 0.8 Å, Cu₂ at 2.2 Å"], "other_endings": ["in the same DFT with Cu₃Al ending in Cu₂, CuAl at 0.8 Å, CuAl at 2.3 Å, which ranks 0.29 J/m² behind: electron barrier −0.84 eV, hole barrier 2.50 eV, dipole −1.16 eV and work of separation 0.93 J/m², with a bare work function of 4.88 eV for Cu₃Al and Al–O nearest across (its joined cell's furthest atom, of O, moved 0.65 Å; less sure, for charge in r²SCAN's own bands and a negative barrier)"], "bonding": "shortest distance across 1.76 Å (Al–O, the film's atom first); contacts within 1.17 times their covalent radii and 0.7 Å of both atoms' shortest: Al–O 5.9 per nm² at 1.76–1.86 Å, Cu–O 5.9 per nm² at 1.96–2.06 Å, Cu–W 1.2 per nm² at 3.40 Å", "structure": {"cell_A": [[5.302, 0.0, 0.0], [0.0, 15.907, 0.0], [0.0, 0.0, 50.4]], "symbols": "O W O O O O W O O W O O O O W O O W O O O O W O O W O O O O W O O W O O O O W O O W O O O O W O O W O O O O W O O W O O O O W O O W O O O O W O O W O O O O W O O W O O O O W O O W O O O O W O O W O O O O W O O W O O O O W O O W O O O O W O O W O O O O W O O W O O O O W O O W O O O O W O Al Cu Cu Cu Cu Cu Cu Al Al Cu Cu Cu Cu Cu Cu Al Al Cu Cu Cu Cu Cu Cu Al Al Cu Cu Cu Cu Cu Cu Al Al Cu Cu Cu Cu Cu Cu Al Al Cu Cu Cu Cu Cu Cu Al Al Cu Cu Cu Cu Cu Cu Al Al Cu Cu Cu Cu Cu Cu Al Al Cu Cu Cu Cu Cu Cu Al Al Cu Cu Cu Cu Cu Cu Al Al Cu Cu Cu Cu Cu Cu Al Al Cu Cu Cu Cu Cu Cu Al", "substrate_atoms": 144, "positions_from_the_learned_potential_A": [[5.3, 2.65, 7.04], [0.01, 2.65, 8.73], [3.95, 1.3, 9.0], [1.35, 1.3, 9.0], [1.35, 4.01, 8.99], [3.94, 4.0, 8.99], [2.66, 0.0, 9.42], [5.3, 2.66, 11.05], [2.65, 15.9, 11.14], [0.0, 2.65, 12.8], [3.98, 1.33, 13.06], [1.33, 1.33, 13.06], [1.33, 3.98, 13.06], [3.98, 3.98, 13.06], [2.65, 0.0, 13.32], [0.0, 2.65, 14.97], [2.65, 0.0, 15.07], [0.0, 2.65, 16.72], [3.98, 1.33, 16.98], [1.33, 1.33, 16.98], [1.33, 3.98, 16.98], [3.98, 3.98, 16.98], [2.65, 0.0, 17.24], [0.0, 2.65, 18.89], [2.65, 0.0, 18.99], [0.0, 2.65, 20.64], [3.98, 1.33, 20.9], [1.33, 1.33, 20.9], [1.33, 3.98, 20.9], [3.98, 3.98, 20.9], [2.65, 0.0, 21.16], [0.0, 2.65, 22.81], [2.65, 0.0, 22.91], [0.0, 2.65, 24.56], [3.98, 1.33, 24.82], [1.33, 1.33, 24.82], [1.33, 3.98, 24.82], [3.98, 3.98, 24.82], [2.66, 0.01, 24.92], [5.15, 2.54, 26.71], [2.79, 0.04, 26.88], [5.3, 2.68, 28.42], [4.04, 1.45, 29.29], [1.32, 1.39, 28.65], [1.24, 3.97, 28.75], [3.95, 3.98, 28.7], [2.61, 15.9, 28.73], [2.5, 0.3, 30.73], [5.3, 7.95, 7.04], [0.01, 7.96, 8.73], [3.95, 6.6, 9.0], [1.35, 6.6, 9.0], [1.35, 9.31, 8.99], [3.94, 9.3, 8.99], [2.66, 5.3, 9.42], [5.3, 7.96, 11.05], [2.65, 5.3, 11.14], [0.0, 7.95, 12.8], [3.98, 6.63, 13.06], [1.33, 6.63, 13.06], [1.33, 9.28, 13.06], [3.98, 9.28, 13.06], [2.65, 5.3, 13.32], [0.0, 7.95, 14.97], [2.65, 5.3, 15.07], [0.0, 7.95, 16.72], [3.98, 6.63, 16.98], [1.33, 6.63, 16.98], [1.33, 9.28, 16.98], [3.98, 9.28, 16.98], [2.65, 5.3, 17.24], [0.0, 7.95, 18.89], [2.65, 5.3, 18.99], [0.0, 7.95, 20.64], [3.98, 6.63, 20.9], [1.33, 6.63, 20.9], [1.33, 9.28, 20.9], [3.98, 9.28, 20.9], [2.65, 5.3, 21.16], [0.0, 7.95, 22.81], [2.65, 5.3, 22.91], [0.0, 7.95, 24.56], [3.98, 6.63, 24.82], [1.33, 6.63, 24.82], [1.33, 9.28, 24.82], [3.98, 9.28, 24.82], [2.65, 5.3, 24.9], [5.19, 8.04, 26.71], [2.61, 5.3, 26.79], [0.0, 7.93, 28.42], [3.93, 6.65, 28.71], [1.24, 6.63, 28.75], [1.32, 9.23, 28.67], [4.06, 9.17, 29.28], [2.64, 5.3, 28.65], [2.6, 5.3, 30.58], [5.3, 13.26, 7.04], [0.01, 13.26, 8.73], [3.95, 11.9, 9.0], [1.35, 11.9, 9.0], [1.35, 14.61, 8.99], [3.94, 14.6, 8.99], [2.66, 10.61, 9.42], [5.3, 13.26, 11.05], [2.65, 10.6, 11.14], [0.0, 13.26, 12.8], [3.98, 11.93, 13.06], [1.33, 11.93, 13.06], [1.33, 14.58, 13.06], [3.98, 14.58, 13.06], [2.65, 10.6, 13.32], [0.0, 13.26, 14.97], [2.65, 10.6, 15.07], [0.0, 13.26, 16.72], [3.98, 11.93, 16.98], [1.33, 11.93, 16.98], [1.33, 14.58, 16.98], [3.98, 14.58, 16.98], [2.65, 10.6, 17.24], [0.0, 13.26, 18.89], [2.65, 10.6, 18.99], [0.0, 13.26, 20.64], [3.98, 11.93, 20.9], [1.33, 11.93, 20.9], [1.33, 14.58, 20.9], [3.98, 14.58, 20.9], [2.65, 10.6, 21.16], [0.0, 13.26, 22.81], [2.65, 10.6, 22.91], [0.0, 13.26, 24.56], [3.98, 11.93, 24.82], [1.33, 11.93, 24.82], [1.33, 14.58, 24.82], [3.98, 14.58, 24.82], [2.66, 10.6, 24.92], [5.27, 13.29, 26.86], [2.74, 10.58, 26.88], [5.27, 13.26, 28.58], [3.98, 11.92, 28.92], [1.32, 11.92, 28.86], [1.33, 14.59, 28.86], [3.98, 14.61, 28.93], [2.61, 10.63, 28.72], [2.54, 10.34, 30.73], [1.17, 15.28, 43.36], [3.82, 15.28, 43.31], [2.5, 13.29, 42.73], [5.14, 13.29, 42.73], [2.49, 15.28, 41.17], [5.15, 15.28, 41.17], [1.17, 13.29, 40.52], [3.82, 13.29, 40.5], [1.17, 15.28, 38.97], [3.82, 15.28, 38.98], [2.49, 13.29, 38.3], [5.15, 13.3, 38.3], [2.5, 15.28, 36.8], [5.14, 15.28, 36.8], [1.17, 13.29, 36.12], [3.81, 13.3, 36.13], [1.16, 15.29, 34.61], [3.8, 15.27, 34.59], [2.47, 13.29, 33.9], [5.15, 13.29, 33.95], [2.46, 15.2, 32.43], [5.1, 15.29, 32.42], [1.06, 13.28, 31.69], [3.84, 13.29, 31.75], [1.17, 3.35, 43.36], [3.82, 3.35, 43.31], [2.5, 1.36, 42.73], [5.14, 1.36, 42.73], [2.49, 3.35, 41.17], [5.15, 3.35, 41.17], [1.17, 1.36, 40.52], [3.82, 1.36, 40.5], [1.17, 3.35, 38.97], [3.82, 3.35, 38.98], [2.49, 1.36, 38.3], [5.15, 1.37, 38.3], [2.5, 3.35, 36.8], [5.14, 3.35, 36.8], [1.17, 1.37, 36.11], [3.82, 1.36, 36.1], [1.14, 3.34, 34.58], [3.81, 3.36, 34.59], [2.5, 1.35, 33.88], [5.1, 1.35, 33.83], [2.49, 3.28, 32.4], [5.08, 3.28, 32.32], [1.06, 1.36, 31.66], [3.87, 1.42, 31.15], [1.17, 7.33, 43.36], [3.82, 7.33, 43.31], [2.5, 5.34, 42.73], [5.14, 5.34, 42.73], [2.49, 7.33, 41.17], [5.15, 7.33, 41.17], [1.17, 5.34, 40.52], [3.82, 5.34, 40.5], [1.17, 7.33, 38.97], [3.82, 7.33, 38.98], [2.49, 5.34, 38.3], [5.15, 5.34, 38.3], [2.5, 7.33, 36.8], [5.14, 7.33, 36.8], [1.17, 5.34, 36.12], [3.83, 5.34, 36.13], [1.13, 7.34, 34.58], [3.81, 7.32, 34.6], [2.49, 5.34, 33.93], [5.15, 5.34, 33.9], [2.51, 7.4, 32.42], [5.08, 7.39, 32.33], [1.06, 5.34, 31.79], [3.89, 5.35, 31.76], [1.17, 11.31, 43.36], [3.82, 11.3, 43.31], [2.5, 9.32, 42.73], [5.14, 9.32, 42.73], [2.49, 11.3, 41.17], [5.15, 11.3, 41.17], [1.17, 9.32, 40.52], [3.82, 9.32, 40.5], [1.17, 11.31, 38.97], [3.82, 11.31, 38.98], [2.49, 9.32, 38.3], [5.15, 9.32, 38.3], [2.5, 11.31, 36.8], [5.14, 11.31, 36.8], [1.16, 9.31, 36.12], [3.82, 9.32, 36.11], [1.16, 11.29, 34.61], [3.8, 11.32, 34.6], [2.49, 9.33, 33.91], [5.09, 9.33, 33.84], [2.48, 11.37, 32.42], [5.1, 11.29, 32.42], [1.08, 9.31, 31.7], [3.89, 9.21, 31.15]], "relaxed_positions_A": [[5.3, 2.65, 7.04], [0.01, 2.65, 8.73], [3.95, 1.3, 9.0], [1.35, 1.3, 9.0], [1.35, 4.01, 8.99], [3.94, 4.0, 8.99], [2.66, 0.0, 9.42], [5.3, 2.66, 11.05], [2.65, 15.9, 11.14], [0.0, 2.65, 12.8], [3.98, 1.33, 13.06], [1.33, 1.33, 13.06], [1.33, 3.98, 13.06], [3.98, 3.98, 13.06], [2.65, 0.0, 13.32], [0.0, 2.65, 14.97], [2.65, 0.0, 15.07], [0.0, 2.65, 16.72], [3.98, 1.33, 16.98], [1.33, 1.33, 16.98], [1.33, 3.98, 16.98], [3.98, 3.98, 16.98], [2.65, 0.0, 17.24], [0.0, 2.65, 18.89], [2.65, 0.0, 18.99], [0.0, 2.65, 20.64], [3.98, 1.33, 20.9], [1.33, 1.33, 20.9], [1.33, 3.98, 20.9], [3.98, 3.98, 20.9], [2.65, 0.0, 21.16], [0.0, 2.65, 22.81], [2.65, 0.0, 22.91], [0.0, 2.65, 24.56], [3.98, 1.33, 24.82], [1.33, 1.33, 24.82], [1.33, 3.98, 24.82], [3.98, 3.98, 24.82], [2.66, 0.01, 24.97], [5.19, 2.6, 26.7], [2.75, 0.01, 26.89], [5.3, 2.69, 28.42], [4.06, 1.44, 29.26], [1.3, 1.35, 28.62], [1.25, 3.95, 28.79], [3.95, 3.98, 28.69], [2.59, 15.89, 28.77], [2.53, 0.3, 30.73], [5.3, 7.95, 7.04], [0.01, 7.96, 8.73], [3.95, 6.6, 9.0], [1.35, 6.6, 9.0], [1.35, 9.31, 8.99], [3.94, 9.3, 8.99], [2.66, 5.3, 9.42], [5.3, 7.96, 11.05], [2.65, 5.3, 11.14], [0.0, 7.95, 12.8], [3.98, 6.63, 13.06], [1.33, 6.63, 13.06], [1.33, 9.28, 13.06], [3.98, 9.28, 13.06], [2.65, 5.3, 13.32], [0.0, 7.95, 14.97], [2.65, 5.3, 15.07], [0.0, 7.95, 16.72], [3.98, 6.63, 16.98], [1.33, 6.63, 16.98], [1.33, 9.28, 16.98], [3.98, 9.28, 16.98], [2.65, 5.3, 17.24], [0.0, 7.95, 18.89], [2.65, 5.3, 18.99], [0.0, 7.95, 20.64], [3.98, 6.63, 20.9], [1.33, 6.63, 20.9], [1.33, 9.28, 20.9], [3.98, 9.28, 20.9], [2.65, 5.3, 21.16], [0.0, 7.95, 22.81], [2.65, 5.3, 22.91], [0.0, 7.95, 24.56], [3.98, 6.63, 24.82], [1.33, 6.63, 24.82], [1.33, 9.28, 24.82], [3.98, 9.28, 24.82], [2.65, 5.3, 24.93], [5.19, 8.02, 26.7], [2.59, 5.3, 26.8], [-0.01, 7.92, 28.42], [3.91, 6.68, 28.69], [1.22, 6.63, 28.78], [1.33, 9.23, 28.63], [4.08, 9.21, 29.26], [2.63, 5.31, 28.68], [2.61, 5.31, 30.59], [5.3, 13.26, 7.04], [0.01, 13.26, 8.73], [3.95, 11.9, 9.0], [1.35, 11.9, 9.0], [1.35, 14.61, 8.99], [3.94, 14.6, 8.99], [2.66, 10.61, 9.42], [5.3, 13.26, 11.05], [2.65, 10.6, 11.14], [0.0, 13.26, 12.8], [3.98, 11.93, 13.06], [1.33, 11.93, 13.06], [1.33, 14.58, 13.06], [3.98, 14.58, 13.06], [2.65, 10.6, 13.32], [0.0, 13.26, 14.97], [2.65, 10.6, 15.07], [0.0, 13.26, 16.72], [3.98, 11.93, 16.98], [1.33, 11.93, 16.98], [1.33, 14.58, 16.98], [3.98, 14.58, 16.98], [2.65, 10.6, 17.24], [0.0, 13.26, 18.89], [2.65, 10.6, 18.99], [0.0, 13.26, 20.64], [3.98, 11.93, 20.9], [1.33, 11.93, 20.9], [1.33, 14.58, 20.9], [3.98, 14.58, 20.9], [2.65, 10.6, 21.16], [0.0, 13.26, 22.81], [2.65, 10.6, 22.91], [0.0, 13.26, 24.56], [3.98, 11.93, 24.82], [1.33, 11.93, 24.82], [1.33, 14.58, 24.82], [3.98, 14.58, 24.82], [2.66, 10.6, 24.97], [5.28, 13.26, 26.84], [2.75, 10.59, 26.89], [5.26, 13.26, 28.56], [3.97, 11.94, 28.91], [1.31, 11.93, 28.92], [1.33, 14.57, 28.93], [3.99, 14.6, 28.92], [2.59, 10.63, 28.77], [2.54, 10.34, 30.73], [1.15, 15.27, 43.43], [3.8, 15.27, 43.38], [2.48, 13.28, 42.8], [5.13, 13.28, 42.8], [2.48, 15.27, 41.24], [5.13, 15.27, 41.24], [1.15, 13.28, 40.59], [3.8, 13.28, 40.57], [1.15, 15.27, 39.04], [3.8, 15.27, 39.05], [2.48, 13.28, 38.37], [5.13, 13.28, 38.37], [2.48, 15.27, 36.87], [5.13, 15.27, 36.87], [1.16, 13.28, 36.17], [3.8, 13.28, 36.18], [1.14, 15.28, 34.66], [3.79, 15.26, 34.64], [2.46, 13.28, 33.94], [5.13, 13.28, 33.99], [2.45, 15.2, 32.46], [5.07, 15.3, 32.45], [1.06, 13.28, 31.78], [3.84, 13.28, 31.78], [1.15, 3.34, 43.43], [3.8, 3.34, 43.38], [2.48, 1.35, 42.8], [5.13, 1.35, 42.8], [2.48, 3.34, 41.24], [5.13, 3.34, 41.24], [1.15, 1.35, 40.59], [3.8, 1.35, 40.57], [1.15, 3.34, 39.04], [3.8, 3.34, 39.05], [2.48, 1.35, 38.37], [5.13, 1.35, 38.37], [2.48, 3.34, 36.87], [5.13, 3.34, 36.87], [1.15, 1.36, 36.17], [3.81, 1.35, 36.15], [1.13, 3.33, 34.62], [3.8, 3.34, 34.65], [2.48, 1.33, 33.94], [5.08, 1.34, 33.88], [2.53, 3.25, 32.45], [5.07, 3.27, 32.35], [1.08, 1.34, 31.76], [3.9, 1.45, 31.11], [1.15, 7.32, 43.43], [3.8, 7.31, 43.38], [2.48, 5.33, 42.8], [5.13, 5.33, 42.8], [2.48, 7.32, 41.24], [5.13, 7.32, 41.24], [1.15, 5.33, 40.59], [3.8, 5.33, 40.57], [1.15, 7.32, 39.04], [3.8, 7.32, 39.05], [2.48, 5.33, 38.37], [5.13, 5.33, 38.37], [2.48, 7.32, 36.87], [5.13, 7.32, 36.87], [1.16, 5.33, 36.16], [3.82, 5.33, 36.17], [1.13, 7.33, 34.62], [3.81, 7.31, 34.65], [2.49, 5.33, 33.96], [5.14, 5.33, 33.91], [2.54, 7.4, 32.46], [5.07, 7.38, 32.36], [1.09, 5.33, 31.82], [3.92, 5.33, 31.76], [1.15, 11.29, 43.43], [3.8, 11.29, 43.38], [2.48, 9.3, 42.8], [5.13, 9.3, 42.8], [2.48, 11.29, 41.24], [5.13, 11.29, 41.24], [1.15, 9.3, 40.59], [3.8, 9.3, 40.57], [1.15, 11.29, 39.04], [3.8, 11.29, 39.05], [2.48, 9.3, 38.37], [5.13, 9.31, 38.37], [2.48, 11.3, 36.87], [5.13, 11.29, 36.87], [1.15, 9.3, 36.17], [3.81, 9.31, 36.15], [1.14, 11.29, 34.66], [3.79, 11.31, 34.64], [2.49, 9.33, 33.95], [5.08, 9.31, 33.88], [2.45, 11.36, 32.45], [5.08, 11.26, 32.44], [1.09, 9.32, 31.76], [3.91, 9.2, 31.12]], "largest_force_eV_per_A": 0.138}, "notes_on_the_results": {"warnings": ["Alone, the slab of WO₃ carries a field, by which its bare levels were moved 0.13 eV.", "WO₃'s bare levels, and so the dipole, are those of its partly filled plane, and may be far from a real surface's. So may the line-up, where the crystals hardly bond.", "The Fermi level has reached r²SCAN's own conduction band, whose carriers hold it back, so the barriers are less sure. The edges are read just behind the relaxed atoms.", "A negative barrier's size isn't reliable, since the edges were corrected after the charge had settled, and the k-mesh misses the band's extremum. It means that there is little or no barrier, and that the other is about the gap."]}, "run_times": ["structure search with the learned potential PET-MAD and D3 (240 atoms): 738 s on 16 vCPUs (AMD EPYC).", "r²SCAN+rVV10 potentials and edges of a bulk crystal in our DFT code (8 atoms): 8 s on 16 vCPUs (Intel Xeon).", "HSE06 band edges of a bulk crystal in our DFT code (8 atoms): 5 s on 16 vCPUs (AMD EPYC).", "r²SCAN+rVV10 relaxation of a slab in our DFT code, 5 runs (96 to 240 atoms): 126 to 2,600 s each on 16 vCPUs (AMD EPYC).", "r²SCAN+rVV10 single point of a slab in our DFT code, 2 runs (240 atoms): 303 to 411 s each on 60 vCPUs (AMD EPYC).", "r²SCAN+rVV10 single point of a slab in our DFT code, 3 runs (96 to 144 atoms): 78 to 161 s each on 16 vCPUs (AMD EPYC)."]}